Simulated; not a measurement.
{"material": "I4/m Nb₅Se₄(110) on P-3m1 SrMg₂Sb₂(10-11)", "family": "metals on semiconductors and insulators", "design": {"substrate": "SrMg2Sb2", "film": "Nb5Se4", "fit": 1}, "method": "One abrupt interface between two stoichiometric slabs in vacuum, at 0 K, with the film strained to the substrate. Indices are on the axes of each space group's standard setting. Each crystal was relaxed beforehand in r²SCAN+rVV10 in VASP. The learned potential PET-MAD ranked its faces and endings, and with D3 chose the arrangement, and but for magnetic metals and some other magnets set the film's thinning and inner displacements and each slab's far face, which DFT holds as they are. r²SCAN+rVV10 in our DFT code (PAW, 480 eV, dipole correction) relaxed up to 6 Å on each side of the interface, and the same atoms of each slab alone, for up to three pairs of endings. The values are those of the pair with the highest work of separation less the cost of its two cuts, which is the potential's less what the bare slabs gain in DFT. Band edges are those of the unstrained bulk crystals in HSE06, plus any spin–orbit shift from r²SCAN in VASP, lined up by the atoms' potentials in each slab's middle, and followed to the interface along any field there.", "check_against_measurements": {"summary": "The barriers were compared with published measurements on 249 pairs, whatever face was measured and with a pair's two barriers related by its measured gap, and were 0.45 eV off for electrons and 0.53 for holes (root mean square), with the largest misses on wide gaps. Their differences between two substrates under one metal beat predicting none, though for electrons only narrowly without the gaps of over 5 eV, but those between two metals on one substrate didn't: they were 0.44 eV off against 0.38, though 70% of those measured at 0.2 eV or more had the right sign. The works were compared with those of 62 pairs, mostly from liquid drops on ceramics or glass and then raised by 28% (the median by which the solid metals' calculated surface energies exceed their liquids' measured surface tensions), and were 0.76 J/m² too high on average, most of all on nitrides, SiC and diamond, and their differences were worse than predicting none (1.04 against 0.54 J/m²). The dipole is unchecked. Where two metals' barriers were calculated to differ by 0.65 eV or more, the measured difference was typically a third of that, so a ranking of metals is the calculation's, and may not hold in real contacts. The 25 electron barriers that were calculated at 0.6 eV or less, with 1.5 eV or more for holes, were 0.5 eV too low on average. About a fifth of the library was added after this comparison: most of its magnets, ordered alloys and semimetals, every crystal of over 24 atoms, and those with Pr, Nd or a noble gas. Eleven electron barriers with those metals, seven of them Cr's, were then 0.77 eV off, or 0.43 without Cr on BN, which was 2.2 eV too low. Three more were stopped unfinished.", "properties": {"electron barrier": {"bar": "missed, with an error in a change of substrate of 0.63 eV, against a bar of 0.40 and 1.31 for predicting no change", "least_change_taken_as_resolved": "0.65 eV"}, "hole barrier": {"bar": "missed, with an error in a change of substrate of 0.80 eV, against a bar of 0.40 and 1.71 for predicting no change", "least_change_taken_as_resolved": "0.8 eV"}}, "failed": {"a barrier's change between two metals on one substrate": "an error of 0.44 eV, against a bar of 0.40 and 0.38 for predicting no change", "work of separation": "an error in a change of 1.04 J/m², against a bar of 0.45 and 0.54 for predicting no change"}}, "known_limit": "Against measurements of liquid metals on crystals with a gap, this method's works of separation did worse than predicting no change. They are those of ideal, clean faces, and can be many times the measured ones, above all on diamond, SiC and nitrides.", "warnings": ["Nothing tests how far the two crystals would react in time, or whether this interface could be grown. Other faces, endings or oxygen contents can give very different values."], "substrate": {"formula": "SrMg2Sb2", "space_group": "P-3m1", "lattice_lengths_A": [4.714, 4.714, 7.824], "face": "(10-11)", "cells_in_the_ending": 1, "outer_planes_before_relaxing": "Mg, SrSb at 0.9 Å, Sb at 1.3 Å, Mg at 2.1 Å", "on_the_relaxed_bare_face": "each element's outermost atom lies at a depth of 0.0 Å for Mg, 0.3 Å for Sb and 0.7 Å for Sr", "hse06_gap_eV": 1.29, "r2scan_rvv10_gap_without_spin_orbit_coupling_eV": 1.3, "spin_orbit_coupling_included": true, "bare_ionisation_energy_eV": 3.89, "bare_electron_affinity_eV": 2.6}, "film": {"formula": "Nb5Se4", "space_group": "I4/m", "lattice_lengths_A": [9.904, 9.904, 3.444], "face": "(110)", "cells_in_the_ending": 1, "outer_planes_before_relaxing": "NbSe, Se at 0.8 Å, Nb at 1.9 Å, Nb at 2.4 Å", "on_the_relaxed_bare_face": "each element's outermost atom lies at a depth of 0.0 Å for Se and 0.5 Å for Nb", "note": "The lattice lengths are the unstrained crystal's, and the bare levels the strained film's.", "bare_work_function_eV": 3.72}, "fit": "5 cells of Nb₅Se₄(110) on 3 of SrMg₂Sb₂(10-11), with [1-15] along [1-10-1], in 124.8 Å² and 195 atoms; the film is strained by +2.5% and +1.0% in the plane and −1.2% along its normal", "values": {"electron_barrier_eV": 0.87, "hole_barrier_eV": 0.43, "work_of_separation_J_per_m2": 0.66, "shortest_distance_across_A": 2.78, "interface_dipole_eV": 0.26}, "standard_errors": {}, "definitions": {"electron_barrier_eV": "The substrate's conduction edge less the Fermi level.", "hole_barrier_eV": "The Fermi level less the substrate's valence edge.", "work_of_separation_J_per_m2": "The energy to part the interface into two relaxed slabs, with the film still strained.", "shortest_distance_across_A": "The shortest distance between an atom of the substrate and one of the film.", "interface_dipole_eV": "How far joining raises the film's levels against the substrate's, from where a common vacuum level puts them."}, "search": ["the learned potential PET-MAD, with D3's dispersion, relaxed 32 placings, and has a work of separation of 0.71 J/m² for this one", "SrMg₂Sb₂ ends, before relaxing and in one cell of its face, in Mg, SrSb at 0.9 Å, Sb at 1.3 Å, Mg at 2.1 Å", "Nb₅Se₄ ends, before relaxing and in one cell of its face, in NbSe, Se at 0.8 Å, Nb at 1.9 Å, Nb at 2.4 Å"], "other_endings": [], "bonding": "shortest distance across 2.78 Å (Se–Mg, the film's atom first); contacts within 1.17 times their covalent radii and 0.7 Å of both atoms' shortest: Se–Mg 2.4 per nm² at 2.78–2.84 Å, Nb–Mg 2.4 per nm² at 3.05–3.27 Å, Nb–Sb 3.2 per nm² at 3.15–3.38 Å, Se–Sr 1.6 per nm² at 3.18–3.21 Å, Nb–Sr 1.6 per nm² at 3.74–3.81 Å", "structure": {"cell_A": [[-7.07, -8.825, 0.0], [7.07, -8.825, 0.0], [0.0, 0.0, 50.4]], "symbols": "Mg Sb Sr Sb Mg Mg Sb Sr Sb Mg Mg Sb Sr Sb Mg Mg Sb Sr Sb Mg Mg Sb Sr Sb Mg Mg Sb Sr Sb Mg Mg Sb Sr Sb Mg Mg Sb Sr Sb Mg Mg Sb Sr Sb Mg Mg Sb Sr Sb Mg Mg Sb Sr Sb Mg Mg Sb Sr Sb Mg Mg Sb Sr Sb Mg Mg Sb Sr Sb Mg Mg Sb Sr Sb Mg Mg Sb Sr Sb Mg Mg Sb Sr Sb Mg Mg Sb Sr Sb Mg Mg Sb Sr Sb Mg Mg Sb Sr Sb Mg Mg Sb Sr Sb Mg Se Nb Se Nb Nb Nb Se Nb Se Se Nb Se Nb Nb Nb Se Nb Se Se Nb Se Nb Nb Nb Se Nb Se Se Nb Se Nb Nb Nb Se Nb Se Se Nb Se Nb Nb Nb Se Nb Se Se Nb Se Nb Nb Nb Se Nb Se Se Nb Se Nb Nb Nb Se Nb Se Se Nb Se Nb Nb Nb Se Nb Se Se Nb Se Nb Nb Nb Se Nb Se Se Nb Se Nb Nb Nb Se Nb Se", "substrate_atoms": 105, "positions_from_the_learned_potential_A": [[-2.36, -6.32, 6.8], [-0.0, -4.88, 7.16], [4.71, -11.3, 7.52], [-0.0, -0.11, 7.67], [0.0, -7.57, 8.56], [0.0, -4.48, 10.01], [-2.36, -3.02, 10.8], [-0.0, -0.6, 11.07], [-0.0, -7.03, 11.36], [-2.36, -5.6, 12.15], [4.71, -11.39, 13.63], [0.0, -1.14, 14.42], [-0.0, -7.55, 14.7], [-2.36, -5.14, 14.97], [0.0, -3.71, 15.77], [-0.0, -0.68, 17.25], [0.0, -8.08, 18.04], [-2.36, -5.66, 18.32], [-0.0, -3.25, 18.59], [4.71, -10.65, 19.39], [-0.0, -7.62, 20.87], [-2.36, -6.19, 21.66], [-0.0, -3.78, 21.94], [4.71, -10.19, 22.21], [-2.36, -8.76, 23.0], [-2.36, -5.73, 24.49], [0.0, -4.3, 25.28], [4.73, -10.74, 25.52], [-2.38, -8.29, 25.91], [0.01, -6.89, 26.64], [-0.03, -3.88, 28.09], [4.72, -11.31, 28.76], [-2.42, -8.81, 29.34], [0.04, -6.52, 29.52], [-2.4, -5.02, 30.05], [2.36, -6.32, 6.8], [-2.36, -13.71, 7.16], [-4.71, -11.3, 7.52], [-2.36, -8.94, 7.67], [4.71, -7.57, 8.56], [-2.35, -13.31, 10.01], [2.36, -3.02, 10.8], [-2.36, -9.42, 11.07], [4.71, -7.03, 11.36], [2.36, -5.6, 12.15], [-4.71, -11.39, 13.63], [-2.36, -9.97, 14.42], [4.71, -7.55, 14.7], [2.36, -5.14, 14.97], [-2.36, -12.54, 15.77], [-2.36, -9.5, 17.25], [4.71, -8.08, 18.04], [2.36, -5.66, 18.32], [-2.36, -12.07, 18.59], [-4.71, -10.65, 19.39], [4.71, -7.62, 20.87], [2.36, -6.19, 21.66], [-2.36, -12.6, 21.94], [-4.71, -10.19, 22.21], [2.36, -8.76, 23.0], [2.36, -5.73, 24.49], [-2.36, -13.13, 25.28], [-4.72, -10.74, 25.61], [2.35, -8.32, 25.78], [4.75, -6.92, 26.41], [-2.3, -12.53, 28.08], [-4.82, -11.31, 29.08], [2.52, -8.8, 29.02], [4.85, -6.4, 29.1], [2.47, -5.16, 29.7], [-0.0, -15.14, 6.8], [2.36, -13.71, 7.16], [-0.0, -11.3, 7.52], [2.36, -8.94, 7.67], [-4.71, -7.57, 8.56], [2.36, -13.31, 10.01], [-0.0, -11.85, 10.8], [2.36, -9.42, 11.07], [-4.71, -7.03, 11.36], [0.0, -14.43, 12.15], [-0.0, -11.39, 13.63], [2.36, -9.97, 14.42], [-4.71, -7.55, 14.7], [-0.0, -13.96, 14.97], [2.36, -12.54, 15.77], [2.36, -9.5, 17.25], [-4.71, -8.08, 18.04], [-0.0, -14.49, 18.32], [2.36, -12.07, 18.59], [0.0, -10.65, 19.39], [-4.71, -7.62, 20.87], [0.0, -15.02, 21.66], [2.36, -12.6, 21.94], [-0.0, -10.19, 22.21], [0.0, -17.59, 23.0], [-0.0, -14.55, 24.49], [2.36, -13.13, 25.28], [-0.01, -10.7, 25.6], [0.04, -17.18, 25.82], [-4.76, -6.85, 26.62], [2.28, -12.57, 28.08], [0.09, -11.04, 29.11], [6.92, -8.96, 29.23], [-4.95, -6.42, 29.51], [-0.2, -13.64, 30.13], [0.82, -10.3, 43.6], [-4.27, -10.3, 43.17], [-2.33, -12.06, 42.88], [-0.01, -12.06, 41.7], [2.24, -3.24, 41.23], [-2.54, -10.3, 40.82], [-0.14, -10.3, 39.68], [1.79, -12.06, 39.08], [-3.23, -12.06, 38.93], [0.7, -12.08, 36.7], [-4.32, -12.07, 36.55], [-2.38, -10.34, 36.03], [-0.02, -10.32, 34.84], [2.25, -4.95, 34.38], [-2.53, -12.02, 33.95], [-0.16, -12.2, 32.8], [1.67, -10.42, 32.31], [-3.24, -10.24, 32.08], [0.82, -6.77, 43.6], [-4.27, -6.77, 43.17], [-2.33, -8.53, 42.88], [-0.01, -8.53, 41.7], [-4.83, -8.54, 41.23], [-2.54, -6.77, 40.82], [-0.14, -6.77, 39.68], [1.79, -8.53, 39.08], [-3.23, -8.53, 38.93], [0.7, -8.55, 36.7], [-4.32, -8.54, 36.55], [-2.37, -6.76, 35.98], [0.05, -6.78, 34.82], [-4.81, -10.29, 34.36], [-2.46, -8.63, 34.04], [-0.16, -8.59, 32.78], [1.65, -6.7, 32.32], [-3.07, -6.79, 32.23], [0.82, -3.24, 43.6], [2.8, -12.06, 43.17], [-2.33, -5.0, 42.88], [-0.01, -5.0, 41.7], [2.24, -13.83, 41.23], [-2.54, -3.24, 40.82], [-0.14, -3.24, 39.68], [1.79, -5.0, 39.08], [-3.23, -5.0, 38.93], [0.7, -5.02, 36.7], [2.75, -13.83, 36.55], [-2.39, -3.19, 35.99], [-0.03, -3.17, 34.82], [-4.74, -6.81, 34.46], [-2.5, -4.91, 34.01], [-0.17, -4.9, 32.83], [1.8, -3.22, 32.23], [3.72, -12.11, 32.06], [-6.25, -8.53, 43.6], [2.8, -8.53, 43.17], [4.74, -10.3, 42.88], [-0.01, -1.47, 41.7], [2.24, -10.3, 41.23], [4.53, -8.53, 40.82], [-0.14, -17.36, 39.68], [-5.28, -10.3, 39.08], [3.84, -10.29, 38.93], [0.7, -1.49, 36.7], [2.75, -10.3, 36.55], [4.66, -8.55, 35.91], [0.01, -17.36, 34.8], [2.26, -12.06, 34.4], [4.55, -10.33, 33.89], [-0.11, -1.41, 32.67], [-5.24, -8.33, 32.31], [3.66, -8.58, 31.99], [0.82, -13.83, 43.6], [2.8, -5.0, 43.17], [4.74, -6.77, 42.88], [-0.01, -15.59, 41.7], [2.24, -6.77, 41.23], [-2.54, -13.83, 40.82], [-0.14, -13.83, 39.68], [-5.28, -6.77, 39.08], [3.84, -6.76, 38.93], [0.7, -15.61, 36.7], [2.75, -6.77, 36.55], [-2.41, -13.86, 35.91], [0.02, -13.9, 34.84], [2.24, -8.6, 34.35], [4.48, -6.82, 33.89], [-0.25, -15.62, 32.72], [1.82, -14.02, 32.37], [3.78, -5.0, 32.12]], "relaxed_positions_A": [[-2.36, -6.32, 6.8], [-0.0, -4.88, 7.16], [4.71, -11.3, 7.52], [-0.0, -0.11, 7.67], [0.0, -7.57, 8.56], [0.0, -4.48, 10.01], [-2.36, -3.02, 10.8], [-0.0, -0.6, 11.07], [0.0, -7.03, 11.36], [-2.36, -5.6, 12.15], [4.71, -11.39, 13.63], [0.0, -1.14, 14.42], [0.0, -7.55, 14.7], [-2.36, -5.14, 14.97], [0.0, -3.71, 15.77], [0.0, -0.68, 17.25], [0.0, -8.08, 18.04], [-2.36, -5.66, 18.32], [0.0, -3.25, 18.59], [4.71, -10.65, 19.39], [0.0, -7.62, 20.87], [-2.36, -6.19, 21.66], [0.0, -3.78, 21.94], [4.71, -10.19, 22.21], [-2.36, -8.76, 23.0], [-2.36, -5.73, 24.49], [0.0, -4.3, 25.28], [4.72, -10.73, 25.53], [-2.39, -8.29, 25.91], [0.01, -6.89, 26.65], [-0.05, -3.87, 28.1], [4.68, -11.31, 28.8], [-2.42, -8.84, 29.34], [-0.0, -6.51, 29.55], [-2.43, -5.01, 30.09], [2.36, -6.32, 6.8], [-2.36, -13.71, 7.16], [-4.71, -11.3, 7.52], [-2.36, -8.94, 7.67], [4.71, -7.57, 8.56], [-2.35, -13.31, 10.01], [2.36, -3.02, 10.8], [-2.36, -9.42, 11.07], [4.71, -7.03, 11.36], [2.36, -5.6, 12.15], [-4.71, -11.39, 13.63], [-2.36, -9.97, 14.42], [4.71, -7.55, 14.7], [2.36, -5.14, 14.97], [-2.36, -12.54, 15.77], [-2.36, -9.5, 17.25], [4.71, -8.08, 18.04], [2.36, -5.66, 18.32], [-2.36, -12.07, 18.59], [-4.71, -10.65, 19.39], [4.71, -7.62, 20.87], [2.36, -6.19, 21.66], [-2.36, -12.6, 21.94], [-4.71, -10.19, 22.21], [2.36, -8.76, 23.0], [2.36, -5.73, 24.49], [-2.36, -13.13, 25.28], [-4.72, -10.73, 25.6], [2.34, -8.31, 25.79], [4.73, -6.92, 26.43], [-2.32, -12.56, 28.1], [-4.82, -11.3, 29.08], [2.48, -8.8, 29.06], [4.79, -6.42, 29.14], [2.42, -5.14, 29.74], [-0.0, -15.14, 6.8], [2.36, -13.71, 7.16], [0.0, -11.3, 7.52], [2.36, -8.94, 7.67], [-4.71, -7.57, 8.56], [2.36, -13.31, 10.01], [-0.0, -11.85, 10.8], [2.36, -9.42, 11.07], [-4.71, -7.03, 11.36], [0.0, -14.43, 12.15], [0.0, -11.39, 13.63], [2.36, -9.97, 14.42], [-4.71, -7.55, 14.7], [0.0, -13.96, 14.97], [2.36, -12.54, 15.77], [2.36, -9.5, 17.25], [-4.71, -8.08, 18.04], [0.0, -14.49, 18.32], [2.36, -12.07, 18.59], [0.0, -10.65, 19.39], [-4.71, -7.62, 20.87], [0.0, -15.02, 21.66], [2.36, -12.6, 21.94], [0.0, -10.19, 22.21], [0.0, -17.59, 23.0], [0.0, -14.55, 24.49], [2.36, -13.13, 25.28], [-0.02, -10.7, 25.59], [0.02, -17.17, 25.82], [-4.77, -6.85, 26.63], [2.25, -12.6, 28.1], [0.04, -11.09, 29.1], [6.92, -8.95, 29.25], [-4.94, -6.44, 29.53], [-0.2, -13.71, 30.17], [0.88, -10.24, 43.7], [-4.21, -10.24, 43.27], [-2.27, -12.0, 42.98], [0.06, -12.0, 41.79], [2.3, -3.18, 41.33], [-2.47, -10.24, 40.92], [-0.08, -10.24, 39.78], [1.85, -12.01, 39.18], [-3.17, -12.0, 39.02], [0.77, -12.02, 36.8], [-4.25, -12.01, 36.65], [-2.31, -10.29, 36.07], [0.09, -10.22, 34.9], [2.35, -4.93, 34.46], [-2.5, -11.97, 34.01], [-0.09, -12.09, 32.88], [1.76, -10.28, 32.42], [-3.28, -10.16, 32.11], [0.88, -6.71, 43.7], [-4.21, -6.71, 43.27], [-2.27, -8.47, 42.98], [0.06, -8.47, 41.79], [-4.77, -8.48, 41.33], [-2.47, -6.71, 40.92], [-0.08, -6.71, 39.78], [1.85, -8.48, 39.18], [-3.17, -8.47, 39.02], [0.77, -8.49, 36.8], [-4.25, -8.48, 36.65], [-2.27, -6.7, 36.02], [0.12, -6.73, 34.87], [-4.73, -10.24, 34.45], [-2.4, -8.57, 34.09], [-0.13, -8.51, 32.83], [1.76, -6.67, 32.38], [-3.04, -6.73, 32.26], [0.88, -3.18, 43.7], [2.86, -12.0, 43.27], [-2.27, -4.94, 42.98], [0.06, -4.94, 41.79], [2.3, -13.77, 41.33], [-2.47, -3.18, 40.92], [-0.08, -3.18, 39.78], [1.85, -4.95, 39.18], [-3.17, -4.94, 39.02], [0.77, -4.96, 36.8], [2.82, -13.77, 36.65], [-2.32, -3.13, 36.03], [0.08, -3.16, 34.9], [-4.62, -6.73, 34.54], [-2.41, -4.84, 34.06], [-0.1, -4.86, 32.86], [1.89, -3.19, 32.32], [3.7, -12.05, 32.08], [-6.19, -8.47, 43.7], [2.86, -8.47, 43.27], [4.8, -10.24, 42.98], [0.06, -1.41, 41.79], [2.3, -10.24, 41.33], [4.6, -8.47, 40.92], [-0.08, -17.3, 39.78], [-5.22, -10.24, 39.18], [3.9, -10.24, 39.02], [0.77, -1.43, 36.8], [2.82, -10.24, 36.65], [4.75, -8.48, 35.94], [0.13, -17.23, 34.83], [2.34, -12.02, 34.48], [4.57, -10.28, 33.93], [-0.05, -1.37, 32.77], [-5.22, -8.21, 32.4], [3.73, -8.52, 32.0], [0.88, -13.77, 43.7], [2.86, -4.94, 43.27], [4.8, -6.71, 42.98], [0.06, -15.53, 41.79], [2.3, -6.71, 41.33], [-2.47, -13.77, 40.92], [-0.08, -13.77, 39.78], [-5.22, -6.71, 39.18], [3.9, -6.7, 39.02], [0.77, -15.55, 36.8], [2.82, -6.71, 36.65], [-2.31, -13.81, 35.95], [0.12, -13.91, 34.85], [2.35, -8.49, 34.44], [4.54, -6.74, 33.93], [-0.27, -15.56, 32.64], [1.84, -14.03, 32.41], [3.85, -4.94, 32.11]], "largest_force_eV_per_A": 0.036}, "run_times": ["structure search with the learned potential PET-MAD and D3 (195 atoms): 400 s on 16 vCPUs (AMD EPYC).", "r²SCAN+rVV10 potentials and edges of a bulk crystal in our DFT code (5 atoms): 6 s on 16 vCPUs (AMD EPYC).", "HSE06 band edges of a bulk crystal in our DFT code (5 atoms): 12 s on 16 vCPUs (AMD EPYC).", "r²SCAN+rVV10 relaxation of a slab in our DFT code, 3 runs (90 to 195 atoms): 70 to 1,390 s each on 16 vCPUs (AMD EPYC, Intel Xeon).", "r²SCAN+rVV10 single point of a slab in our DFT code (195 atoms): 427 s on 60 vCPUs (AMD EPYC).", "r²SCAN+rVV10 single point of a slab in our DFT code, 2 runs (90 to 105 atoms): 126 to 244 s each on 16 vCPUs (AMD EPYC)."]}